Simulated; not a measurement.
{"formula": "Fr3CoH6", "space_group": "Fm-3m", "property": "effective masses", "method": {"name": "r²SCAN without spin–orbit coupling or phonons, as the bare bands' conductivity masses, averaged over each edge's carriers at 300 K", "program": "The DFT code and BoltzTraP2 26.3.1"}, "notes": ["The distance to the next band is the least at one k-point, among the states within 0.1 eV of the edge.", "A density-of-states mass gives the effective density of states at 300 K, and can lie under the conductivity mass where a band isn't parabolic.", "Spin–orbit coupling on its heavy atoms can change the masses markedly.", "Spin–orbit coupling splits a degenerate valence top, and in our tests on nine cubic crystals made the holes' density-of-states mass 1.8 times lighter.", "The remaining notes are on the crystal's structure and ground state.", "Nearly all the compounds of Fr from which the hull is built are copies of like elements' compounds, so a missing competing phase is likelier than usual.", "The gap in r²SCAN is typically 20 to 30% too narrow, by our tests."], "caution": "Some of these results are doubtful; see the notes after them.", "values": {"electron_mass_mₑ": 0.65, "electron_density_of_states_mass_mₑ": 1.2, "effective_density_of_conduction_states_at_300_K_per_cm3": 3.4e+19, "conduction_bottom_at": "Γ", "distance_to_the_next_conduction_band_eV": 0.0, "hole_mass_mₑ": 49, "hole_density_of_states_mass_mₑ": 43, "effective_density_of_valence_states_at_300_K_per_cm3": 7.2e+21, "valence_top_at": "Γ", "distance_to_the_next_valence_band_eV": 0.0}, "structure": {"cell": {"a": 9.121}, "sites": [["Fr", "4a", 0, 0, 0], ["Fr", "8c", 0.25, 0.25, 0.25], ["Co", "4b", 0.5, 0.5, 0.5], ["H", "24e", 0.3281, 0, 0]], "relaxed_in": "r²SCAN", "starting_structure": "a guess, made by putting other elements into another crystal's structure, with its cell estimated from like compounds, by learned potentials and a fit to DFT's volumes"}, "ground_state": {"method": "r²SCAN", "program": "dft", "energy_above_hull_meV_per_atom": 0, "magnetic_order": "none"}, "notes_on_the_results": {"notes": ["Two bands meet at the conduction bottom, to within 5 meV.", "Three bands meet at the valence top, to within 5 meV.", "HSE06 puts the conduction bottom at X, so the electrons' masses may differ from these.", "The gap of these bands, 2.15 eV, is well under HSE06's with spin–orbit coupling, 3.85, but HSE06 can overstate the gaps of such compounds, so either may be the nearer."], "on_the_method": {"known_error": "We have no test on bands as narrow as its holes', whose masses depend strongly on the functional, and whose real carriers often hop as small polarons."}}, "run_times": {"this_property": ["r²SCAN single point with band energies, 4 runs (10 atoms, 4×4×4 k-mesh): from 8 s (bands at 1 k-point) to 19 s (bands at 35 k-points) on 4 vCPUs (Intel Xeon), summing to 56 s.", "r²SCAN single point with band energies, 3 runs (10 atoms, 4×4×4 k-mesh): from 6 s (bands at 125 k-points) to 20 s (bands at 320 k-points) on 16 vCPUs (Intel Xeon), summing to 40 s.", "BoltzTraP2, band interpolation and Boltzmann transport (10 atoms, 5 bands, 244 irreducible k-points): 11 s on 4 vCPUs (AMD EPYC).", "Together these used 15 vCPU-minutes."]}}